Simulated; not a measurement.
{"material": "P-6m2 WC(10-10) on P-4m2 InGaSb₂(001) [zincblende (100)]", "family": "metals on semiconductors and insulators", "design": {"substrate": "InGaSb2", "film": "WC", "fit": 1}, "method": "One abrupt interface between two stoichiometric slabs in vacuum, at 0 K, with the film strained to the substrate. Indices are on the axes of each space group's standard setting. Each crystal was relaxed beforehand in r²SCAN+rVV10 in VASP. The learned potential PET-MAD ranked its faces and endings, and with D3 chose the arrangement, and but for magnetic metals and some other magnets set the film's thinning and inner displacements and each slab's far face, which DFT holds as they are. r²SCAN+rVV10 in our DFT code (PAW, 480 eV, dipole correction) relaxed up to 6 Å on each side of the interface, and the same atoms of each slab alone, for up to three pairs of endings. The values are those of the pair with the highest work of separation less the cost of its two cuts, which is the potential's less what the bare slabs gain in DFT. Band edges are those of the unstrained bulk crystals in HSE06, plus any spin–orbit shift from r²SCAN in VASP, lined up by the atoms' potentials in each slab's middle, and followed to the interface along any field there.", "check_against_measurements": {"summary": "The barriers were compared with published measurements on 249 pairs, whatever face was measured and with a pair's two barriers related by its measured gap, and were 0.45 eV off for electrons and 0.53 for holes (root mean square), with the largest misses on wide gaps. Their differences between two substrates under one metal beat predicting none, though for electrons only narrowly without the gaps of over 5 eV, but those between two metals on one substrate didn't: they were 0.44 eV off against 0.38, though 70% of those measured at 0.2 eV or more had the right sign. The works were compared with those of 62 pairs, mostly from liquid drops on ceramics or glass and then raised by 28% (the median by which the solid metals' calculated surface energies exceed their liquids' measured surface tensions), and were 0.76 J/m² too high on average, most of all on nitrides, SiC and diamond, and their differences were worse than predicting none (1.04 against 0.54 J/m²). The dipole is unchecked. Where two metals' barriers were calculated to differ by 0.65 eV or more, the measured difference was typically a third of that, so a ranking of metals is the calculation's, and may not hold in real contacts. The 25 electron barriers that were calculated at 0.6 eV or less, with 1.5 eV or more for holes, were 0.5 eV too low on average. About a fifth of the library was added after this comparison: most of its magnets, ordered alloys and semimetals, every crystal of over 24 atoms, and those with Pr, Nd or a noble gas. Eleven electron barriers with those metals, seven of them Cr's, were then 0.77 eV off, or 0.43 without Cr on BN, which was 2.2 eV too low. Three more were stopped unfinished.", "properties": {"electron barrier": {"bar": "missed, with an error in a change of substrate of 0.63 eV, against a bar of 0.40 and 1.31 for predicting no change", "least_change_taken_as_resolved": "0.65 eV"}, "hole barrier": {"bar": "missed, with an error in a change of substrate of 0.80 eV, against a bar of 0.40 and 1.71 for predicting no change", "least_change_taken_as_resolved": "0.8 eV"}}, "failed": {"a barrier's change between two metals on one substrate": "an error of 0.44 eV, against a bar of 0.40 and 0.38 for predicting no change", "work of separation": "an error in a change of 1.04 J/m², against a bar of 0.45 and 0.54 for predicting no change"}}, "warnings": ["Under this face, InGaSb₂'s ordered cell has planes with unlike shares of In and Ga, where a random alloy's are alike. So its bare levels and the values belong to this ordering and ending, and needn't be the alloy's.", "InGaSb₂ is a small ordered cell, which stands for a crystal whose mixed atoms are usually disordered. Its gap and band edges may differ from a random one's by a few tenths of an eV.", "Nothing tests how far the two crystals would react in time, or whether this interface could be grown. Other faces, endings or oxygen contents can give very different values."], "caution": "Some of these results are doubtful; see the notes after them.", "substrate": {"formula": "InGaSb2", "space_group": "P-4m2", "lattice_lengths_A": [4.445, 4.445, 6.388], "face": "(001)", "cells_in_the_ending": 2, "outer_planes_before_relaxing": "Ga, Sb₂ at 1.5 Å", "on_the_relaxed_bare_face": "each element's outermost atom lies at a depth of 0.0 Å for Sb, 0.0 Å for Ga and 1.8 Å for In", "hse06_gap_eV": 0.11, "r2scan_rvv10_gap_without_spin_orbit_coupling_eV": 0.06, "spin_orbit_coupling_included": true, "bare_ionisation_energy_eV": 4.37, "bare_electron_affinity_eV": 4.26}, "film": {"formula": "WC", "space_group": "P-6m2", "lattice_lengths_A": [2.905, 2.905, 2.833], "face": "(10-10)", "cells_in_the_ending": 1, "outer_planes_before_relaxing": "C, W at 0.8 Å, C at 2.5 Å", "on_the_relaxed_bare_face": "each element's outermost atom lies at a depth of 0.0 Å for C and 0.6 Å for W", "note": "The lattice lengths are the unstrained crystal's, and the bare levels the strained film's.", "bare_work_function_eV": 5.55}, "fit": "5 cells of WC(10-10) on 2 of InGaSb₂(001), with [2-423] along [110], in 39.5 Å² and 82 atoms; the film is strained by −0.8% and −3.2% in the plane and +1.2% along its normal", "values": {"electron_barrier_eV": 0.2, "hole_barrier_eV": -0.09, "work_of_separation_J_per_m2": 1.72, "shortest_distance_across_A": 2.13, "interface_dipole_eV": 1.1}, "standard_errors": {"electron_barrier_eV": 0.2, "hole_barrier_eV": 0.2, "interface_dipole_eV": 0.2}, "definitions": {"electron_barrier_eV": "The substrate's conduction edge less the Fermi level.", "hole_barrier_eV": "The Fermi level less the substrate's valence edge.", "work_of_separation_J_per_m2": "The energy to part the interface into two relaxed slabs, with the film still strained.", "shortest_distance_across_A": "The shortest distance between an atom of the substrate and one of the film.", "interface_dipole_eV": "How far joining raises the film's levels against the substrate's, from where a common vacuum level puts them.", "standard_errors": "Rough allowances for tied endings, a field in a slab, charge in r²SCAN's bands or a semimetal's gap on the k-mesh. They aren't statistical, and leave out the method's own error."}, "search": ["the learned potential PET-MAD, with D3's dispersion, relaxed 32 placings of 2 pairs of endings, and has a work of separation of 1.41 J/m² for this one", "InGaSb₂(001) is made neutral by a partly filled outer plane, and ends, before relaxing and in 2 cells of its face, in Ga, Sb₂ at 1.5 Å", "WC ends, before relaxing and in one cell of its face, in C, W at 0.8 Å, C at 2.5 Å", "InGaSb₂'s indices are on its ordered cell's axes, and its (001) is the (100) face of its parent zincblende"], "other_endings": ["in the same DFT with InGaSb₂ ending in In, Sb₂ at 1.7 Å, which ranks 0.25 J/m² behind: electron barrier −0.08 eV, hole barrier 0.19 eV, dipole +1.63 eV and work of separation 1.51 J/m², with a bare ionisation energy of 4.11 eV for InGaSb₂ and C–Sb nearest across (its joined cell's furthest atom, of In, moved 1.42 Å; less sure, for charge in r²SCAN's own bands, a negative barrier, a rearranged joined cell and a rearranged bare slab)"], "bonding": "shortest distance across 2.13 Å (C–Ga, the film's atom first); contacts within 1.17 times their covalent radii and 0.7 Å of both atoms' shortest: C–Ga 2.5 per nm² at 2.13 Å, C–Sb 7.6 per nm² at 2.15–2.28 Å, W–Sb 2.5 per nm² at 2.92 Å", "structure": {"cell_A": [[4.445, 4.445, 0.0], [-4.445, 4.445, 0.0], [0.0, 0.0, 50.4]], "symbols": "Ga Sb Sb In In Sb Sb Ga Ga Sb Sb In In Sb Sb Ga Ga Sb Sb In In Sb Sb Ga Ga Sb Sb In In Sb Sb Ga W C W C W C W C W C W C W C W C W C W C W C W C W C W C W C W C W C W C W C W C W C W C W C W C W C", "substrate_atoms": 32, "positions_from_the_learned_potential_A": [[2.22, 2.22, 7.48], [2.22, 4.73, 7.49], [-2.22, 4.17, 7.49], [0.0, 0.0, 9.27], [-0.0, 4.45, 9.28], [-0.0, 6.67, 11.01], [0.01, 2.23, 11.01], [2.22, 2.22, 12.48], [-2.22, 2.22, 12.48], [2.22, 4.44, 13.96], [-2.22, 4.44, 13.96], [0.0, 0.0, 15.67], [0.0, 4.44, 15.67], [0.0, 6.67, 17.38], [0.0, 2.22, 17.38], [2.22, 2.22, 18.86], [-2.22, 2.22, 18.86], [2.22, 4.44, 20.35], [-2.22, 4.44, 20.35], [0.0, 0.0, 22.06], [0.0, 4.44, 22.06], [0.0, 6.67, 23.76], [0.0, 2.22, 23.76], [2.22, 2.22, 25.25], [-2.22, 2.22, 25.25], [2.21, 4.42, 26.73], [-2.29, 4.47, 26.73], [-0.09, 0.25, 28.55], [-0.02, 4.35, 28.45], [1.0, 6.75, 29.83], [-2.25, 6.16, 30.28], [-0.69, 2.47, 30.25], [1.62, 4.81, 42.92], [-0.16, 3.92, 42.15], [1.18, 3.48, 40.45], [0.29, 5.25, 39.58], [1.62, 4.81, 37.89], [-0.15, 3.92, 37.03], [1.18, 3.48, 35.34], [0.3, 5.25, 34.48], [1.62, 4.8, 32.75], [-0.16, 3.9, 32.04], [0.73, 2.14, 42.92], [-1.05, 1.25, 42.15], [0.29, 0.81, 40.45], [-0.6, 2.59, 39.58], [0.74, 2.14, 37.89], [-1.04, 1.26, 37.03], [0.29, 0.81, 35.34], [-0.61, 2.59, 34.5], [0.72, 2.15, 32.82], [-1.05, 1.26, 32.02], [-0.15, 8.36, 42.92], [2.51, 3.03, 42.15], [-0.6, 7.03, 40.45], [2.95, 4.37, 39.58], [-0.15, 8.37, 37.89], [2.51, 3.03, 37.03], [-0.59, 7.03, 35.34], [2.96, 4.36, 34.47], [-0.15, 8.38, 32.76], [2.52, 3.01, 32.02], [-1.04, 5.7, 42.92], [-2.82, 4.81, 42.15], [-1.49, 4.37, 40.45], [-2.38, 6.14, 39.58], [-1.04, 5.7, 37.89], [-2.82, 4.81, 37.03], [-1.49, 4.36, 35.35], [-2.37, 6.14, 34.5], [-1.03, 5.68, 32.82], [-2.81, 4.84, 32.01], [-1.93, 3.03, 42.92], [0.73, 6.59, 42.15], [2.07, 6.14, 40.45], [-3.27, 3.48, 39.58], [-1.93, 3.03, 37.89], [0.74, 6.59, 37.03], [2.07, 6.14, 35.34], [-3.27, 3.48, 34.47], [-1.92, 3.03, 32.79], [0.72, 6.59, 31.96]], "relaxed_positions_A": [[2.22, 2.22, 7.48], [2.22, 4.73, 7.49], [-2.22, 4.17, 7.49], [0.0, 0.0, 9.27], [0.0, 4.45, 9.28], [-0.0, 6.67, 11.01], [0.01, 2.23, 11.01], [2.22, 2.22, 12.48], [-2.22, 2.22, 12.48], [2.22, 4.44, 13.96], [-2.22, 4.44, 13.96], [0.0, 0.0, 15.67], [0.0, 4.44, 15.67], [0.0, 6.67, 17.38], [0.0, 2.22, 17.38], [2.22, 2.22, 18.86], [-2.22, 2.22, 18.86], [2.22, 4.44, 20.35], [-2.22, 4.44, 20.35], [0.0, 0.0, 22.06], [0.0, 4.44, 22.06], [0.0, 6.67, 23.76], [0.0, 2.22, 23.76], [2.22, 2.22, 25.25], [-2.22, 2.22, 25.25], [2.18, 4.42, 26.73], [-2.31, 4.48, 26.74], [-0.12, 0.22, 28.56], [-0.06, 4.33, 28.47], [0.97, 6.73, 29.87], [-2.31, 6.2, 30.26], [-0.67, 2.46, 30.3], [1.64, 4.81, 42.91], [-0.14, 3.92, 42.14], [1.19, 3.48, 40.44], [0.3, 5.26, 39.57], [1.64, 4.81, 37.88], [-0.14, 3.92, 37.02], [1.2, 3.48, 35.34], [0.31, 5.26, 34.48], [1.63, 4.8, 32.76], [-0.16, 3.9, 32.04], [0.75, 2.14, 42.91], [-1.03, 1.25, 42.14], [0.3, 0.81, 40.44], [-0.59, 2.59, 39.57], [0.75, 2.15, 37.88], [-1.03, 1.26, 37.02], [0.3, 0.81, 35.34], [-0.59, 2.59, 34.5], [0.74, 2.15, 32.85], [-1.03, 1.27, 32.03], [-0.14, 8.37, 42.91], [2.52, 3.03, 42.14], [-0.59, 7.03, 40.44], [2.97, 4.37, 39.57], [-0.14, 8.37, 37.88], [2.53, 3.03, 37.02], [-0.58, 7.04, 35.34], [2.97, 4.37, 34.46], [-0.14, 8.38, 32.77], [2.53, 3.0, 32.06], [-1.03, 5.7, 42.91], [-2.81, 4.81, 42.14], [-1.48, 4.37, 40.44], [-2.37, 6.15, 39.57], [-1.03, 5.7, 37.88], [-2.81, 4.81, 37.02], [-1.47, 4.37, 35.34], [-2.36, 6.15, 34.5], [-1.02, 5.68, 32.83], [-2.79, 4.85, 32.03], [-1.92, 3.03, 42.91], [0.75, 6.59, 42.14], [2.08, 6.15, 40.44], [-3.26, 3.48, 39.57], [-1.92, 3.03, 37.88], [0.75, 6.59, 37.02], [2.08, 6.14, 35.33], [-3.25, 3.48, 34.47], [-1.92, 3.04, 32.8], [0.75, 6.59, 32.0]], "largest_force_eV_per_A": 0.027}, "notes_on_the_results": {"known_limit": "Against measurements of liquid metals on crystals with a gap, this method's works of separation did worse than predicting no change. They are those of ideal, clean faces, and can be many times the measured ones, above all on diamond, SiC and nitrides. ", "warnings": ["InGaSb₂'s bare levels, and so the dipole, are those of its partly filled plane, and may be far from a real surface's. So may the line-up, where the crystals hardly bond.", "r²SCAN inverts InGaSb₂'s bands, at least with spin–orbit coupling, so its shifts are those of its p and s levels at Γ, which were told apart once beforehand. Its edges are less sure for that.", "The Fermi level has reached r²SCAN's own conduction band, whose carriers hold it back, so the barriers are less sure. The edges are read just behind the relaxed atoms.", "A negative barrier's size isn't reliable, since the edges were corrected after the charge had settled, and the k-mesh misses the band's extremum. It means that there is little or no barrier, and that the other is about the gap.", "The joined cell has rearranged, moving an atom of Sb in InGaSb₂ by 2.2 Å, and another search could end elsewhere.", "Alone, the slab of InGaSb₂ has rearranged, moving an atom of Ga by 1.4 Å. Its bare levels are that slab's, and the work is measured against it."]}, "run_times": ["structure search with the learned potential PET-MAD and D3 (82 atoms): 137 s on 16 vCPUs (Intel Xeon).", "r²SCAN+rVV10 potentials and edges of a bulk crystal in our DFT code (4 atoms): 4 s on 16 vCPUs (AMD EPYC).", "HSE06 band edges of a bulk crystal in our DFT code (4 atoms): 6 s on 16 vCPUs (AMD EPYC).", "r²SCAN+rVV10 relaxation of a slab in our DFT code, 5 runs (32 to 82 atoms): 52 to 241 s each on 16 vCPUs (AMD EPYC).", "r²SCAN+rVV10 single point of a slab in our DFT code, 5 runs (32 to 82 atoms): 36 to 180 s each on 16 vCPUs (AMD EPYC)."]}